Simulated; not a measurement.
{"formula": "ZrVB2", "space_group": "Amm2", "property": "Bader charges", "method": {"name": "r²SCAN, with Bader's analysis of the density", "program": "our DFT code", "known_error": "In our tests on over 100 crystals, our DFT code's and VASP's mean charges of an element differed by 0.01 e in the median, and by about 0.3 e at most, in perchlorates, where our DFT code's match a calculation with all the electrons."}, "notes": ["Sites are numbered by element in the order of the structure's list, and are given only where an element's atoms differ by 0.05 e or more.", "A Bader charge is not an oxidation state: in a salt it's usually smaller, and in an alloy it also counts how the atoms share the space.", "Our own script averages the atoms' charges, and gives any maximum of the density on a bond between two like atoms of a non-metal or metalloid to those atoms.", "Electrons between the atoms, as in an electride, count as an atom's unless the density has a maximum there."], "caution": "The crystal's structure or ground state is in some doubt; see the notes after the results.", "structure": {"cell": {"a": 3.093, "b": 3.275, "c": 8.99}, "sites": [["Zr", "2a", 0, 0, 0], ["V", "2b", 0.5, 0, 0.2853], ["B", "2a", 0, 0, 0.7136], ["B", "2b", 0.5, 0, 0.6144]], "relaxed_in": "r²SCAN", "starting_structure": "a guess, made by putting other elements into a known structure and scaling its cell"}, "values": {"mean_charges_e": {"Zr": 1.46, "V": 0.85, "B": -1.16}, "charges_of_unlike_sites_e": {"B1": -1.09, "B2": -1.23}, "mean_basin_volumes_Å3": {"Zr": 13.0, "V": 11.2, "B": 10.7}}, "ground_state": {"method": "r²SCAN", "program": "our DFT code", "energy_above_hull_meV_per_atom": 142, "magnetic_order": "antiferromagnetic"}, "notes_on_the_results": {"notes": ["The remaining notes are on the crystal's structure and ground state.", "Only some starts reach its moments, and DFT often gives such a metal moments that the real one lacks, so this one's may not be real."]}, "run_times": {"this_property": ["Our DFT code, r²SCAN single point with Bader charges (8 atoms, 2,304 k-points, spin-polarised): 2.2 min on 16 vCPUs (Intel Xeon)."]}}